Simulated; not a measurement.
{"formula": "Zr2CuIn3", "space_group": "Cm", "property": "plasma frequency and Fermi velocity", "method": {"name": "r²SCAN", "program": "The DFT code and BoltzTraP2 26.3.1", "known_error": "In our tests on 28 metals, its plasma frequencies missed the measured ones by 13% in the median and were mostly too high, most of all in the magnets Fe and FeSn, at 1.7 and 2.6 times the measured."}, "notes": ["BoltzTraP2 interpolated the bands from 3466 irreducible k-points. The sums over the Fermi surface are at 300 K, without spin–orbit coupling. The plasma frequency is Drude's, unscreened. All electrons are taken to have one mean free path λ, which isn't calculated. Correlations that make electrons heavier are left out."], "caution": "The crystal's structure or ground state is in some doubt; see the notes after the results.", "values": {"plasma_frequency_eV": 2.3, "rms_fermi_velocity_1e5_m_per_s": 4.0, "resistivity_times_mean_free_path_1e-16_ohm_m2": 39.6, "lowest_plasma_frequency_eV": 1.84, "highest_plasma_frequency_eV": 2.99, "resistivity_times_mean_free_path_along_best_axis_1e-16_ohm_m2": 23.8, "resistivity_times_mean_free_path_along_worst_axis_1e-16_ohm_m2": 59.2}, "structure": {"cell": {"a": 10.362, "b": 4.637, "c": 6.592, "beta": 129.05}, "sites": [["Zr", "2a", 0, 0, 0], ["Zr", "2a", 0.014, 0, 0.5046], ["Cu", "2a", 0.3284, 0, 0.5169], ["In", "2a", 0.3429, 0, 0.1001], ["In", "2a", 0.6455, 0, 0.893], ["In", "2a", 0.692, 0, 0.4338]], "relaxed_in": "r²SCAN", "starting_structure": "a guess, made by putting other elements into another crystal's structure, and relaxing or resizing it with learned potentials"}, "ground_state": {"method": "r²SCAN", "program": "dft", "energy_above_hull_meV_per_atom": 81, "magnetic_order": "none"}, "notes_on_the_results": {"notes": ["The plasma frequency is 2.99 eV along c, 1.87 normal to the bc plane and 1.84 along b, with a root mean square of 2.30. On their own k-mesh, these sums have 0.26 states per eV and atom at the Fermi level.", "The resistivity times λ is 23.8 × 10⁻¹⁶ Ω m² along c, 59.1 normal to the bc plane and 59.2 along b, with a harmonic mean of 39.6.", "The remaining notes are on the crystal's structure and ground state.", "The crystal's relaxation moved far from the starting structure."]}, "run_times": {"this_property": ["r²SCAN single point with band energies (6 atoms, 360 k-points, bands at 163 k-points): 36 s on 4 vCPUs (Intel Xeon).", "r²SCAN single point with band energies, 7 runs (6 atoms, 360 k-points): from 9 s (bands at 320 k-points) to 25 s (bands at 1,733 k-points) on 16 vCPUs, summing to 1.8 min.", "BoltzTraP2, band interpolation and Boltzmann transport, 3 runs (6 atoms, 4 bands): from 4 s (163 irreducible k-points) to 8 s (1,214 irreducible k-points) on 4 vCPUs (AMD EPYC), summing to 16 s.", "BoltzTraP2, band interpolation and Boltzmann transport (6 atoms, 4 bands, 3,466 irreducible k-points): 25 s on 32 vCPUs (AMD EPYC).", "Together these used 46 vCPU-minutes."]}}